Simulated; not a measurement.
{"title": "Ordered monolayers of R–PO(OH)₂ (R = 1H,1H,2H,2H-perfluorodecyl) on bare Ir(111)", "method": "Plane-wave PAW DFT in VASP 6.6.1, at 0 K with no vibrations. rev-vdW-DF2 relaxed the structures, and r²SCAN+rVV10, optB88-vdW and BEEF-vdW are single points on those. The three vdW-DFs use VASP's recommended PAW datasets at 500 eV, and r²SCAN+rVV10 harder ones at 600 eV. The single points have real-space projectors, a dipole correction and on a metal a finer mesh of k-points than the relaxations. Smearing is Gaussian, of 0.15 eV on a metal and otherwise 0.03, and energies are extrapolated to none. At each density, rigid molecules with extended chains were packed from random starts, the learned potential PET-MAD-S with D3 relaxed and varied the best of those, and DFT relaxed the lowest few. The free molecule is the lowest of up to four conformers, with its chain extended.", "known_errors": "This kind of calculation missed our marks against measured monolayers, each of which was compared at its measured density, or else at the one with the lowest energy per molecule. For 33 layers the change of work function was off by 0.5 to 0.6 eV (69 to 87%, by the functional), mostly too negative, which is about as poor as guessing one value. Only 8 of those were measured from a clean face, and there rev-vdW-DF2 was off by 0.4 eV (56%). The tilts of 22 were off by 23° (109%), mostly too large. The thicknesses of 13 were off by 18%, and the densities of 18 by 19%, both mostly too small. The energies are unchecked. A second, harder search of 55 random layers found a packing over 0.1 eV lower for 3 of them, by up to 0.3 eV (16%). It moved their changes of work function, which depend strongly on the packing, by about 0.14 eV (12%) on average, and by up to 1.6 eV. Finer k-points moved 16 layers' energies by at most 0.02 eV (0.3% on average). The layer is a perfect crystal with at most three molecules in its cell, on a flat face. So small a cell can space the heads unevenly, which overstates a layer's crowding. A real layer has disordered chains, domains and pinholes, and may rebuild the face, as thiolates do on Cu, Ag and Au by binding adatoms. The search started from the stated form of the head, with acidic protons free to move, so another form may be lower. No barrier to forming the layer, or to its falling apart, was calculated. The energies leave out the entropy that a gas loses on binding, and any solvent, so they don't by themselves say which density forms. ", "face": {"name": "bare Ir(111)", "made": "The slab was cut from the bulk crystal, with 4 atomic layers. The lowest 2 are held at the bulk's places. It keeps the lattice constants of r²SCAN+rVV10, and was relaxed again in each layer's own cell."}, "molecule": {"formula": "C₁₀H₆F₁₇O₃P", "smiles": "OP(=O)(O)CCC(F)(F)C(F)(F)C(F)(F)C(F)(F)C(F)(F)C(F)(F)C(F)(F)C(F)(F)F", "R": "1H,1H,2H,2H-perfluorodecyl"}, "equation": "R–PO(OH)₂ → RPO₃* + H₂", "notation": "* marks what is on the face, and a negative energy is downhill from the clean face and the gas. A tilt is from the face's normal, and the thickness runs from the clean face's highest atom to each molecule's highest, both other than H, and is averaged over the cell's molecules. The change of work function is that of the vacuum level over the face, against that under the slab.", "layers": [{"molecules_per_nm²": 3.14, "area_per_molecule_Å²": 31.8, "molecules_in_the_cell": 2, "k_points": "4×8", "energy_of_the_equation_per_molecule_eV": {"rev-vdW-DF2": -1.48, "r²SCAN+rVV10": -1.88, "optB88-vdW": -1.98}, "energy_per_area_in_rev-vdW-DF2_eV_per_nm²": -4.7, "change_of_work_function_eV": {"rev-vdW-DF2": 0.32, "r²SCAN+rVV10": 0.43, "optB88-vdW": 0.4, "BEEF-vdW": 0.55}, "work_function_of_the_clean_slab_eV": {"rev-vdW-DF2": 5.79, "r²SCAN+rVV10": 5.65, "optB88-vdW": 5.78, "BEEF-vdW": 5.72}, "tilt_of_each_tail_degrees": [38, 34], "thickness_Å": 14.4, "gauche_bonds_within_the_cell's_tails": 0, "each_molecule's_bonds_to_the_face_Å": ["O–Ir 2.07, O–Ir 2.07, O–Ir 2.11", "O–Ir 2.07, O–Ir 2.07, O–Ir 2.10"], "packings_relaxed_with_the_potential": 80, "DFT's_other_packings_above_it_eV_per_molecule": [0.01, 0.02]}, {"molecules_per_nm²": 2.62, "area_per_molecule_Å²": 38.2, "molecules_in_the_cell": 1, "k_points": "6×8", "energy_of_the_equation_per_molecule_eV": {"rev-vdW-DF2": -1.42, "r²SCAN+rVV10": -1.76, "optB88-vdW": -1.89}, "energy_per_area_in_rev-vdW-DF2_eV_per_nm²": -3.7, "change_of_work_function_eV": {"rev-vdW-DF2": 0.36, "r²SCAN+rVV10": 0.45, "optB88-vdW": 0.42, "BEEF-vdW": 0.56}, "work_function_of_the_clean_slab_eV": {"rev-vdW-DF2": 5.79, "r²SCAN+rVV10": 5.65, "optB88-vdW": 5.78, "BEEF-vdW": 5.72}, "tilt_of_each_tail_degrees": [48], "thickness_Å": 13.1, "gauche_bonds_within_the_cell's_tails": 0, "each_molecule's_bonds_to_the_face_Å": ["O–Ir 2.06, O–Ir 2.06, O–Ir 2.12"], "packings_relaxed_with_the_potential": 79, "DFT's_other_packings_above_it_eV_per_molecule": [0.01, 0.07]}, {"molecules_per_nm²": 2.24, "area_per_molecule_Å²": 44.6, "molecules_in_the_cell": 1, "k_points": "7×7", "energy_of_the_equation_per_molecule_eV": {"rev-vdW-DF2": -1.27, "r²SCAN+rVV10": -1.63, "optB88-vdW": -1.73}, "energy_per_area_in_rev-vdW-DF2_eV_per_nm²": -2.8, "change_of_work_function_eV": {"rev-vdW-DF2": -0.11, "r²SCAN+rVV10": -0.05, "optB88-vdW": -0.06, "BEEF-vdW": 0.07}, "work_function_of_the_clean_slab_eV": {"rev-vdW-DF2": 5.79, "r²SCAN+rVV10": 5.64, "optB88-vdW": 5.77, "BEEF-vdW": 5.72}, "tilt_of_each_tail_degrees": [57], "thickness_Å": 11.5, "gauche_bonds_within_the_cell's_tails": 0, "each_molecule's_bonds_to_the_face_Å": ["O–Ir 2.07, O–Ir 2.08, O–Ir 2.11"], "packings_relaxed_with_the_potential": 70, "DFT's_other_packings_above_it_eV_per_molecule": [0.01, 0.07]}], "between_the_densities": {"molecules_per_nm²_with_the_lowest_energy_per_molecule": {"rev-vdW-DF2": 3.14, "r²SCAN+rVV10": 3.14, "optB88-vdW": 3.14, "BEEF-vdW": 3.14}, "one_density_is_within_0.05_eV_of_the_lowest_in_every_method": true, "energy_of_each_added_molecule_eV": {"from 2.24 to 2.62 per nm²": {"rev-vdW-DF2": -2.3, "r²SCAN+rVV10": -2.5, "optB88-vdW": -2.9, "BEEF-vdW": -2.3}, "from 2.62 to 3.14 per nm²": {"rev-vdW-DF2": -1.8, "r²SCAN+rVV10": -2.5, "optB88-vdW": -2.4, "BEEF-vdW": -1.4}}, "note": "An added molecule's energy is a small difference between two layers, which magnifies their errors several times."}, "structure_of_one_layer": {"molecules_per_nm²": 3.14, "cell_Å": [[1.355, 11.739, 0.0], [-5.422, 0.0, 0.0], [0.0, 0.0, 42.0]], "atoms_Å": ["Ir -1.36 8.61 1.00 held", "Ir 0.00 7.83 3.21 held", "Ir -4.07 7.03 5.42", "Ir -2.71 6.30 7.59", "Ir -2.71 10.96 1.00 held", "Ir -1.36 10.17 3.21 held", "Ir 0.00 9.40 5.42", "Ir -4.06 8.60 7.59", "Ir -4.07 8.61 1.00 held", "Ir -2.71 7.83 3.21 held", "Ir -1.35 7.03 5.42", "Ir 0.00 6.31 7.65", "Ir 0.00 10.96 1.00 held", "Ir -4.07 10.17 3.21 held", "Ir -2.71 9.40 5.42", "Ir -1.36 8.59 7.59", "Ir -2.71 1.57 1.00 held", "Ir -1.36 0.78 3.21 held", "Ir -0.00 -0.01 5.45", "Ir -2.73 10.92 7.65", "Ir -4.07 3.91 1.00 held", "Ir -2.71 3.13 3.21 held", "Ir -1.36 2.35 5.46", "Ir 0.00 1.56 7.59", "Ir 0.00 1.57 1.00 held", "Ir -4.07 0.78 3.21 held", "Ir -2.71 0.00 5.46", "Ir 0.02 10.92 7.65", "Ir -1.36 3.91 1.00 held", "Ir 0.00 3.13 3.21 held", "Ir -4.06 2.35 5.46", "Ir -2.71 1.58 7.68", "Ir -2.71 6.26 1.00 held", "Ir -1.36 5.48 3.21 held", "Ir 0.00 4.69 5.46", "Ir -4.05 3.91 7.66", "Ir 0.00 6.26 1.00 held", "Ir -4.07 5.48 3.21 held", "Ir -2.71 4.68 5.45", "Ir -1.37 3.91 7.66", "O -0.08 10.92 9.71", "P -1.35 11.67 10.21", "O -2.65 10.96 9.72", "O -1.33 13.17 9.78", "C -1.32 11.51 12.00", "C -1.78 10.09 12.39", "C -1.36 9.78 13.81", "F -1.83 10.74 14.68", "F 0.02 9.78 13.90", "C -1.86 8.40 14.33", "F -3.22 8.47 14.43", "F -1.57 7.45 13.37", "C -1.25 7.92 15.70", "F -0.93 9.02 16.44", "F -0.11 7.23 15.43", "C -2.20 7.01 16.55", "F -2.69 6.04 15.72", "F -3.24 7.78 17.01", "C -1.51 6.35 17.79", "F -0.92 7.34 18.52", "F -0.56 5.48 17.36", "C -2.49 5.55 18.73", "F -3.32 6.44 19.36", "F -3.24 4.71 17.97", "C -1.76 4.69 19.82", "F -0.75 5.43 20.38", "F -1.22 3.59 19.23", "C -2.68 4.20 20.99", "F -1.99 3.31 21.74", "F -3.78 3.59 20.49", "F -3.06 5.23 21.77", "H -1.96 12.28 12.46", "H -0.28 11.70 12.32", "H -1.32 9.33 11.73", "H -2.87 9.99 12.30", "O 0.01 6.25 9.75", "P -0.00 4.76 10.20", "O 1.27 4.00 9.72", "O -1.29 4.02 9.73", "C 0.01 4.74 12.00", "C -0.15 3.31 12.54", "C 0.11 3.29 14.03", "F -0.64 4.26 14.66", "F 1.45 3.59 14.27", "C -0.20 1.93 14.70", "F -1.56 1.76 14.70", "F 0.34 0.93 13.92", "C 0.35 1.76 16.16", "F 0.15 2.93 16.83", "F 1.69 1.52 16.07", "C -0.31 0.60 16.98", "F -0.48 -0.47 16.16", "F -1.52 1.02 17.43", "C 0.55 0.14 18.22", "F 1.07 1.25 18.83", "F 1.58 -0.64 17.77", "C -0.27 -0.67 19.27", "F -1.08 0.19 19.96", "F -1.05 -1.58 18.61", "C 0.61 -1.46 20.30", "F 1.54 -0.61 20.83", "F 1.25 -2.47 19.66", "C -0.19 -2.09 21.49", "F 0.66 -2.85 22.22", "F -1.19 -2.88 21.03", "F -0.71 -1.14 22.30", "H -0.79 5.40 12.35", "H 0.97 5.18 12.31", "H 0.55 2.62 12.05", "H -1.17 2.94 12.34"]}, "run_times": ["rev-vdW-DF2 relaxation of a molecule in VASP, with the learned potential PET-MAD-S choosing the steps, 3 runs (37 atoms): 749 to 2,086 s each on 32 vCPUs (AMD EPYC).", "single points of a molecule in VASP, in rev-vdW-DF2, optB88-vdW, BEEF-vdW (37 atoms): 1,159 s on 32 vCPUs (AMD EPYC).", "single points of a molecule in VASP, in r²SCAN+rVV10 (37 atoms): 684 s on 32 vCPUs (AMD EPYC).", "rev-vdW-DF2 relaxation of a molecule in VASP, with the learned potential PET-MAD-S choosing the steps (2 atoms): 160 s on 8 vCPUs (AMD EPYC).", "single points of a molecule in VASP, in rev-vdW-DF2, optB88-vdW, BEEF-vdW (2 atoms): 206 s on 8 vCPUs (AMD EPYC).", "single points of a molecule in VASP, in r²SCAN+rVV10 (2 atoms): 183 s on 8 vCPUs (AMD EPYC).", "search over packings with the learned potential PET-MAD-S and D3 (110 atoms): 960 s on 32 vCPUs (AMD EPYC).", "rev-vdW-DF2 relaxation in VASP, with the learned potential PET-MAD-S choosing the steps, 9 runs (59 to 110 atoms): 1,209 to 5,187 s each on 32 vCPUs (AMD EPYC, Intel Xeon).", "rev-vdW-DF2 relaxation in VASP, with the learned potential PET-MAD-S choosing the steps, 7 runs (24 to 40 atoms): 735 to 2,283 s each on 16 vCPUs (AMD EPYC, Intel Xeon).", "single points in VASP, in rev-vdW-DF2, optB88-vdW, BEEF-vdW, 4 runs (59 to 110 atoms): 2,373 to 9,218 s each on 32 vCPUs (AMD EPYC).", "single points in VASP, in rev-vdW-DF2, optB88-vdW, BEEF-vdW, 4 runs (24 to 40 atoms): 2,709 to 4,055 s each on 16 vCPUs (AMD EPYC).", "single points in VASP, with no result as it stopped with an error, 2 runs: 28,122 to 32,358 s each on 32 vCPUs (AMD EPYC).", "single points in VASP, in r²SCAN+rVV10 (110 atoms): 8,842 s on 60 vCPUs (Intel Xeon).", "single points in VASP, in rev-vdW-DF2, with spin, 3 runs (59 to 110 atoms): 841 to 2,670 s each on 32 vCPUs (AMD EPYC, Intel Xeon).", "single points in VASP, in r²SCAN+rVV10, 5 runs (24 to 63 atoms): 4,573 to 14,394 s each on 32 vCPUs (AMD EPYC, Intel Xeon).", "search over packings with the learned potential PET-MAD-S and D3, 2 runs (59 to 63 atoms): 412 to 650 s each on 16 vCPUs (AMD EPYC, Intel Xeon)."]}